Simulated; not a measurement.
{"material": "R-3c Ba₃W₂O₉(01-12) on Ama2 Sr₂GeSe₄(010)", "family": "junctions of semiconductors and insulators", "design": {"substrate": "Sr2GeSe4", "film": "Ba3W2O9", "fit": 1}, "method": "One abrupt interface between two stoichiometric slabs in vacuum, at 0 K, with the film strained to the substrate. Indices are on the axes of each space group's standard setting. Each crystal was relaxed beforehand in r²SCAN+rVV10 in VASP. The learned potential PET-MAD ranked its faces and endings, and with D3 chose the arrangement, and but for magnetic metals and some other magnets set the film's thinning and inner displacements and each slab's far face, which DFT holds as they are. r²SCAN+rVV10 in our DFT code (PAW, 480 eV, dipole correction) relaxed up to 6 Å on each side of the interface, and the same atoms of each slab alone, for up to three pairs of endings. The values are those of the pair with the highest work of separation less the cost of its two cuts, which is the potential's less what the bare slabs gain in DFT. Band edges are those of the unstrained bulk crystals in HSE06, plus any spin–orbit shift from r²SCAN in VASP, lined up by the atoms' potentials in each slab's middle, and followed to the interface along any field there.", "check_against_measurements": {"summary": "The valence offsets were compared with published measurements on 103 pairs, whatever face was measured, and the conduction offsets on 40, many of them derived from measured gaps. They were 0.91 and 0.93 eV off (root mean square). Half of the valence offsets were within 0.38 eV, but 19 missed by over 1 eV, and the worst by 3.9 eV. Sorted afterwards, those with a face that is said to be made neutral by a partly filled plane, or with a warning of a field, did no better than predicting no change, and those with a gap of over 6 eV were about 1.2 eV off. The work and the dipole are unchecked. About a fifth of the library was added after this comparison: most of its magnets, ordered alloys and semimetals, every crystal of over 24 atoms, and those with Pr, Nd or a noble gas.", "properties": {"valence offset": {"bar": "missed, with a mean error in a change of 0.92 eV, against a bar of 0.35 and 1.76 for predicting no change", "least_change_taken_as_resolved": "0.95 eV"}, "conduction offset": {"bar": "missed, with a mean error in a change of 0.70 eV, against a bar of 0.35 and 1.42 for predicting no change", "least_change_taken_as_resolved": "0.95 eV"}}}, "warnings": ["Only those faces of Ba₃W₂O₉ that have small cells were tried, so it may have one of lower energy.", "Nothing tests how far the two crystals would react in time, or whether this interface could be grown. Other faces, endings or oxygen contents can give very different values."], "caution": "Some of these results are doubtful; see the notes after them.", "substrate": {"formula": "Sr2GeSe4", "space_group": "Ama2", "lattice_lengths_A": [10.294, 10.559, 7.439], "face": "(010)", "cells_in_the_ending": 1, "outer_planes_before_relaxing": "Sr, Se₂ at 0.8 Å, SrSe₂ at 2.2 Å, Ge at 2.4 Å (the cut goes through a plane of Sr₂, and leaves it partly filled, with Sr)", "on_the_relaxed_bare_face": "each element's outermost atom lies at a depth of 0.0 Å for Sr, 0.1 Å for Se and 1.7 Å for Ge", "hse06_gap_eV": 2.63, "r2scan_rvv10_gap_without_spin_orbit_coupling_eV": 2.13, "spin_orbit_coupling_included": true, "bare_ionisation_energy_eV": 4.97, "bare_electron_affinity_eV": 2.34}, "film": {"formula": "Ba3W2O9", "space_group": "R-3c", "lattice_lengths_A": [10.1, 10.1, 13.839], "face": "(01-12)", "cells_in_the_ending": 1, "outer_planes_before_relaxing": "O₂, Ba₂O₂ at 0.9 Å, W₂O₂ at 1.6 Å, O₂ at 1.8 Å (the cut goes through a plane of O₄, and leaves it partly filled, with O₂)", "on_the_relaxed_bare_face": "each element's outermost atom lies at a depth of 0.0 Å for O, 1.0 Å for Ba and 1.3 Å for W", "note": "The lattice lengths are the unstrained crystal's, and the bare levels the strained film's.", "hse06_gap_eV": 4.92, "r2scan_rvv10_gap_without_spin_orbit_coupling_eV": 3.89, "spin_orbit_coupling_included": true, "bare_ionisation_energy_eV": 7.13, "bare_electron_affinity_eV": 2.21}, "fit": "1 cell of Ba₃W₂O₉(01-12) on 1 of Sr₂GeSe₄(010), with [01-1-1] along [001], in 76.6 Å² and 168 atoms; the film is strained by +1.9% and +0.1% in the plane and −0.4% along its normal", "values": {"valence_offset_eV": -2.55, "conduction_offset_eV": -0.26, "work_of_separation_J_per_m2": 0.87, "shortest_distance_across_A": 2.43, "interface_dipole_eV": -0.39, "alignment": "staggered (type II), with the lower conduction edge in Ba₃W₂O₉ and the higher valence edge in Sr₂GeSe₄"}, "standard_errors": {}, "definitions": {"valence_offset_eV": "The film's valence edge less the substrate's.", "conduction_offset_eV": "The film's conduction edge less the substrate's.", "work_of_separation_J_per_m2": "The energy to part the interface into two relaxed slabs, with the film still strained.", "shortest_distance_across_A": "The shortest distance between an atom of the substrate and one of the film.", "interface_dipole_eV": "How far joining raises the film's levels against the substrate's, from where a common vacuum level puts them."}, "search": ["the learned potential PET-MAD, with D3's dispersion, relaxed 32 placings, and has a work of separation of 0.95 J/m² for this one", "Sr₂GeSe₄ ends, before relaxing and in one cell of its face, in Sr, Se₂ at 0.8 Å, SrSe₂ at 2.2 Å, Ge at 2.4 Å (the cut goes through a plane of Sr₂, and leaves it partly filled, with Sr)", "Ba₃W₂O₉ ends, before relaxing and in one cell of its face, in O₂, Ba₂O₂ at 0.9 Å, W₂O₂ at 1.6 Å, O₂ at 1.8 Å (the cut goes through a plane of O₄, and leaves it partly filled, with O₂)"], "other_endings": [], "bonding": "shortest distance across 2.43 Å (O–Sr, the film's atom first); contacts within 1.17 times their covalent radii and 0.7 Å of both atoms' shortest: O–Sr 6.5 per nm² at 2.43–3.02 Å, Ba–Se 3.9 per nm² at 3.16–3.60 Å", "structure": {"cell_A": [[7.439, 0.0, 0.0], [0.0, 10.294, 0.0], [0.0, 0.0, 56.0]], "symbols": "Sr Se Se Sr Se Se Ge Ge Se Se Sr Se Se Sr Sr Se Se Sr Se Se Ge Ge Se Se Sr Se Se Sr Sr Se Se Sr Se Se Ge Ge Se Se Sr Se Se Sr Sr Se Se Sr Se Se Ge Ge Se Se Sr Se Se Sr O O Ba Ba O O W W O O O O Ba Ba O O O O O O W W O O Ba Ba O O O O Ba Ba O O W W O O O O Ba Ba O O O O O O W W O O Ba Ba O O O O Ba Ba O O W W O O O O Ba Ba O O O O O O W W O O Ba Ba O O O O Ba Ba O O W W O O O O Ba Ba O O O O O O W W O O Ba Ba O O", "substrate_atoms": 56, "positions_from_the_learned_potential_A": [[0.29, 0.1, 6.83], [5.98, 2.56, 6.94], [1.19, 7.54, 6.9], [3.9, 7.48, 8.34], [2.71, 0.74, 8.49], [2.92, 4.49, 8.44], [4.27, 2.56, 8.54], [0.19, 7.57, 9.06], [6.2, 9.45, 9.16], [6.27, 5.71, 9.31], [0.46, 3.07, 9.47], [5.23, 2.41, 10.71], [1.92, 7.65, 10.71], [3.65, 10.26, 11.47], [3.89, 5.06, 11.52], [1.98, 2.57, 12.21], [5.12, 7.72, 12.27], [0.41, 7.72, 13.49], [6.37, 0.63, 13.77], [6.37, 4.52, 13.77], [0.28, 2.57, 13.86], [3.99, 7.72, 14.37], [2.66, 9.67, 14.45], [2.66, 5.77, 14.45], [4.13, 2.57, 14.74], [1.4, 2.57, 15.96], [5.7, 7.72, 16.02], [0.0, 0.0, 16.75], [0.0, 5.15, 16.75], [5.7, 2.57, 17.49], [1.4, 7.72, 17.55], [4.13, 7.72, 18.77], [2.66, 0.63, 19.05], [2.66, 4.52, 19.05], [3.99, 2.57, 19.14], [0.28, 7.72, 19.65], [6.37, 9.67, 19.73], [6.37, 5.77, 19.73], [0.41, 2.57, 20.02], [5.12, 2.57, 21.24], [1.98, 7.72, 21.3], [3.83, 10.24, 22.01], [3.66, 5.12, 22.08], [1.92, 2.53, 22.74], [5.25, 7.65, 22.77], [0.42, 7.97, 24.32], [6.41, 0.54, 24.31], [6.13, 4.35, 24.18], [0.17, 2.52, 24.35], [4.09, 7.68, 24.83], [2.85, 9.7, 24.99], [2.63, 5.86, 24.97], [3.99, 2.28, 25.21], [1.26, 2.89, 26.43], [5.67, 7.67, 26.55], [6.3, 4.7, 27.21], [7.33, 6.73, 49.17], [3.61, 3.73, 49.17], [1.06, 4.36, 48.17], [4.78, 6.09, 48.17], [1.1, 9.37, 48.36], [4.83, 1.08, 48.36], [0.51, 7.77, 47.84], [4.23, 2.68, 47.84], [2.14, 6.92, 47.57], [5.86, 3.54, 47.57], [6.09, 8.43, 47.4], [2.37, 2.02, 47.4], [7.02, 0.78, 46.62], [3.29, 9.67, 46.62], [7.1, 6.26, 46.52], [3.38, 4.2, 46.52], [4.38, 1.95, 45.85], [0.66, 8.5, 45.85], [0.88, 3.49, 45.68], [4.6, 6.96, 45.69], [2.5, 2.69, 45.43], [6.21, 7.76, 45.43], [2.01, 1.01, 44.89], [5.73, 9.44, 44.89], [1.94, 6.15, 44.83], [5.65, 4.31, 44.83], [3.12, 3.44, 43.91], [6.84, 7.01, 43.91], [6.77, 1.84, 43.8], [3.05, 8.6, 43.8], [0.51, 9.48, 42.94], [4.23, 0.97, 42.94], [0.46, 4.28, 42.91], [4.19, 6.17, 42.91], [7.41, 2.64, 42.31], [3.7, 7.8, 42.31], [1.57, 1.82, 42.03], [5.29, 8.63, 42.03], [5.5, 3.38, 41.95], [1.78, 7.06, 41.95], [6.5, 6.01, 41.16], [2.78, 4.43, 41.16], [6.5, 1.17, 41.16], [2.78, 9.28, 41.16], [3.78, 7.06, 40.37], [0.06, 3.39, 40.37], [0.27, 8.62, 40.29], [3.99, 1.82, 40.29], [1.87, 7.8, 40.02], [5.58, 2.64, 40.02], [1.38, 6.17, 39.41], [5.1, 4.28, 39.41], [1.33, 0.97, 39.38], [5.05, 9.48, 39.38], [2.51, 8.6, 38.52], [6.23, 1.84, 38.52], [6.19, 6.99, 38.4], [2.47, 3.46, 38.39], [7.37, 4.33, 37.54], [3.65, 6.11, 37.54], [7.32, 9.43, 37.5], [3.61, 1.02, 37.51], [6.84, 7.79, 36.9], [3.12, 2.66, 36.9], [0.99, 6.97, 36.62], [4.71, 3.48, 36.63], [4.92, 8.53, 36.55], [1.2, 1.91, 36.55], [5.93, 0.87, 35.75], [2.2, 9.58, 35.76], [5.93, 6.31, 35.76], [2.2, 4.13, 35.75], [3.21, 1.91, 34.96], [6.92, 8.53, 34.96], [7.14, 3.48, 34.89], [3.42, 6.97, 34.89], [1.29, 2.66, 34.61], [5.01, 7.79, 34.61], [0.8, 1.02, 34.01], [4.52, 9.43, 34.01], [0.76, 6.11, 33.97], [4.47, 4.33, 33.97], [1.93, 3.46, 33.11], [5.65, 6.95, 33.12], [5.56, 1.82, 32.81], [1.88, 8.67, 33.02], [6.8, 9.52, 32.17], [3.04, 1.0, 32.08], [6.73, 4.27, 32.0], [3.01, 6.2, 32.08], [6.22, 2.66, 31.35], [2.48, 7.86, 31.53], [0.33, 1.76, 31.11], [4.08, 8.67, 31.21], [4.31, 3.41, 31.01], [0.61, 7.08, 31.2], [5.35, 6.11, 30.54], [1.68, 4.52, 30.36], [5.23, 1.2, 30.14], [1.58, 9.31, 30.38], [2.57, 7.12, 29.57], [6.36, 3.36, 29.42], [6.53, 8.59, 29.53], [2.72, 1.94, 29.27], [0.7, 7.78, 29.19], [4.36, 2.69, 29.06], [0.12, 6.12, 28.71], [4.04, 4.38, 28.53], [0.02, 0.84, 28.52], [3.78, 9.39, 28.57], [1.22, 8.74, 27.78], [4.96, 1.97, 27.48]], "relaxed_positions_A": [[0.29, 0.1, 6.83], [5.98, 2.56, 6.94], [1.19, 7.54, 6.9], [3.9, 7.48, 8.34], [2.71, 0.74, 8.49], [2.92, 4.49, 8.44], [4.27, 2.56, 8.54], [0.19, 7.57, 9.06], [6.2, 9.45, 9.16], [6.27, 5.71, 9.31], [0.46, 3.07, 9.47], [5.23, 2.41, 10.71], [1.92, 7.65, 10.71], [3.65, 10.26, 11.47], [3.89, 5.06, 11.52], [1.98, 2.57, 12.21], [5.12, 7.72, 12.27], [0.41, 7.72, 13.49], [6.37, 0.63, 13.77], [6.37, 4.52, 13.77], [0.28, 2.57, 13.86], [3.99, 7.72, 14.37], [2.66, 9.67, 14.45], [2.66, 5.77, 14.45], [4.13, 2.57, 14.74], [1.4, 2.57, 15.96], [5.7, 7.72, 16.02], [0.0, 0.0, 16.75], [0.0, 5.15, 16.75], [5.7, 2.57, 17.49], [1.4, 7.72, 17.55], [4.13, 7.72, 18.77], [2.66, 0.63, 19.05], [2.66, 4.52, 19.05], [3.99, 2.57, 19.14], [0.28, 7.72, 19.65], [6.37, 9.67, 19.73], [6.37, 5.77, 19.73], [0.41, 2.57, 20.02], [5.12, 2.57, 21.24], [1.98, 7.72, 21.3], [3.83, 10.23, 21.96], [3.69, 5.15, 22.04], [1.94, 2.54, 22.75], [5.28, 7.67, 22.76], [0.47, 7.94, 24.27], [6.45, 0.55, 24.44], [6.19, 4.39, 24.17], [0.22, 2.55, 24.39], [4.13, 7.69, 24.82], [2.88, 9.71, 25.01], [2.69, 5.86, 25.03], [4.01, 2.33, 25.13], [1.33, 2.94, 26.48], [5.72, 7.68, 26.56], [6.31, 4.71, 27.17], [7.34, 6.72, 49.14], [3.62, 3.72, 49.13], [1.07, 4.35, 48.13], [4.78, 6.08, 48.14], [1.11, 9.36, 48.32], [4.83, 1.07, 48.32], [0.52, 7.76, 47.81], [4.24, 2.67, 47.81], [2.15, 6.91, 47.54], [5.87, 3.52, 47.54], [6.1, 8.42, 47.37], [2.38, 2.01, 47.37], [7.02, 0.77, 46.58], [3.3, 9.66, 46.59], [7.1, 6.24, 46.49], [3.38, 4.18, 46.48], [4.39, 1.94, 45.81], [0.66, 8.49, 45.81], [0.89, 3.48, 45.65], [4.61, 6.95, 45.65], [2.5, 2.68, 45.39], [6.22, 7.75, 45.39], [2.02, 1.0, 44.85], [5.74, 9.43, 44.85], [1.94, 6.14, 44.79], [5.66, 4.29, 44.79], [3.13, 3.43, 43.87], [6.84, 7.0, 43.88], [6.77, 1.83, 43.77], [3.05, 8.59, 43.76], [0.52, 9.47, 42.91], [4.24, 0.96, 42.91], [0.46, 4.27, 42.87], [4.19, 6.16, 42.88], [7.42, 2.63, 42.27], [3.7, 7.79, 42.27], [1.58, 1.81, 41.99], [5.29, 8.62, 42.0], [5.5, 3.37, 41.92], [1.79, 7.05, 41.92], [6.51, 6.0, 41.13], [2.79, 4.42, 41.13], [6.51, 1.16, 41.13], [2.79, 9.27, 41.12], [3.79, 7.05, 40.33], [0.07, 3.37, 40.34], [0.28, 8.61, 40.26], [4.0, 1.81, 40.26], [1.87, 7.79, 39.98], [5.59, 2.63, 39.98], [1.39, 6.15, 39.38], [5.11, 4.27, 39.38], [1.34, 0.95, 39.35], [5.05, 9.47, 39.34], [2.52, 8.59, 38.49], [6.24, 1.83, 38.49], [6.2, 6.98, 38.36], [2.48, 3.45, 38.36], [7.38, 4.32, 37.5], [3.66, 6.1, 37.5], [7.33, 9.42, 37.47], [3.62, 1.01, 37.47], [6.85, 7.78, 36.86], [3.13, 2.65, 36.87], [1.0, 6.96, 36.59], [4.72, 3.47, 36.59], [4.93, 8.52, 36.51], [1.21, 1.9, 36.51], [5.93, 0.86, 35.72], [2.21, 9.57, 35.72], [5.93, 6.3, 35.72], [2.21, 4.12, 35.72], [3.21, 1.9, 34.93], [6.93, 8.52, 34.93], [7.14, 3.46, 34.85], [3.42, 6.96, 34.85], [1.3, 2.65, 34.58], [5.01, 7.78, 34.58], [0.81, 1.01, 33.97], [4.53, 9.42, 33.97], [0.76, 6.1, 33.94], [4.48, 4.32, 33.94], [1.93, 3.46, 33.08], [5.66, 6.94, 33.1], [5.58, 1.8, 32.81], [1.9, 8.65, 33.03], [6.8, 9.53, 32.11], [3.04, 1.0, 32.0], [6.75, 4.27, 32.02], [3.01, 6.19, 32.08], [6.24, 2.67, 31.35], [2.5, 7.86, 31.53], [0.34, 1.77, 31.1], [4.09, 8.67, 31.21], [4.33, 3.4, 31.04], [0.62, 7.08, 31.2], [5.35, 6.11, 30.5], [1.69, 4.51, 30.29], [5.25, 1.21, 30.12], [1.59, 9.31, 30.39], [2.57, 7.12, 29.57], [6.37, 3.39, 29.45], [6.55, 8.59, 29.54], [2.74, 1.94, 29.27], [0.71, 7.77, 29.19], [4.37, 2.68, 29.06], [0.13, 6.13, 28.69], [4.04, 4.4, 28.6], [0.02, 0.83, 28.44], [3.78, 9.38, 28.48], [1.23, 8.73, 27.78], [4.97, 2.02, 27.47]], "largest_force_eV_per_A": 0.019}, "notes_on_the_results": {"warnings": ["Sr₂GeSe₄'s bare levels, and so the dipole, are those of its partly filled plane, and may be far from a real surface's. So may the line-up, where the crystals hardly bond.", "Ba₃W₂O₉'s bare levels, and so the dipole, are those of its partly filled plane, and may be far from a real surface's. So may the line-up, where the crystals hardly bond.", "The joined cell has rearranged, moving an atom of Sr in Sr₂GeSe₄ by 1.2 Å, and another search could end elsewhere."]}, "run_times": ["structure search with the learned potential PET-MAD and D3 (168 atoms): 373 s on 16 vCPUs (AMD EPYC).", "r²SCAN+rVV10 potentials and edges of a bulk crystal in our DFT code, 2 runs (14 to 28 atoms): 10 to 11 s each on 16 vCPUs (AMD EPYC, Intel Xeon).", "HSE06 band edges of a bulk crystal in our DFT code (14 atoms): 34 s on 16 vCPUs (AMD EPYC).", "HSE06 band edges of a bulk crystal in our DFT code (28 atoms): 9 s on 60 vCPUs (AMD EPYC).", "r²SCAN+rVV10 relaxation of a slab in our DFT code, 3 runs (56 to 168 atoms): 42 to 592 s each on 16 vCPUs (AMD EPYC).", "r²SCAN+rVV10 single point of a slab in our DFT code, 3 runs (56 to 168 atoms): 39 to 280 s each on 16 vCPUs (AMD EPYC)."]}